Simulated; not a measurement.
{"film": "amorphous InGaZnO₄ (cooled at 270 K/ps)", "defect": "one Cl in place of an O", "series": "Cl atoms in place of O in amorphous InGaZnO₄ (cooled at 270 K/ps), from site to site", "method": "Plane-wave PAW DFT in our DFT code, at the one k-point (¼, ¼, ¼) and at the film's own fixed lattice. r²SCAN found the structures, with the middle of a smooth cutoff at 330 eV in the searches and then at 540 eV. HSE06, DD-PBE0 and HISS are single points at those structures, at 510 eV. DD-PBE0 has 1/ε∞ = 0.279 of exact exchange, by the film's calculated ε∞, and HISS is a double range-separated hybrid. An even number of electrons was relaxed without spin, and then tested for a lower magnetic state in r²SCAN, but not in the hybrids. \"HSE06, relaxed\" is no single point, but has each structure converged again in HSE06. At each charge DFT relaxed starting structures about the site. Where a first round of those gave a form of the wanted sort, with an even number of electrons, a learned potential proposed more. The lowest form of that sort was taken, which needn't be the lowest in the cell. Where hops were searched, it then settled, step by step, into any lower minimum that it reaches with its charge kept, either over less than 0.2 eV or, if that minimum is no hop away, by a way no higher than its lowest hop. The film wasn't annealed about it. At +1 it's the ion Cl⁻ at the chosen O's site, or within 2.5 Å of it. At −1, r²SCAN searched for a form that traps two further electrons on metals, of which one lies within 4.2 Å of that site or of the ion. Where there is none, or the level (+1/−1) lies over the conduction edge, it's a shallow donor as far as this search shows, and any such trap is at most metastable. Its starts had the ion at or beside its site, so that form and level are for an ion that has had no time to diffuse away. Parting into a neutral vacancy and a distant ion is often lower, and is estimated apart, where both were calculated. That adds the vacancy's formation energy to that of the added ion that is its cell's lowest in r²SCAN, with no interaction or barrier. Charge 0 wasn't searched, since all three traps of one electron that we tested gave it to the band in a larger cell. A hop moves the defect by over 1.5 Å, or changes which anions are bonded to each other. It keeps its charge all the way, and in r²SCAN has a barrier back of at least 0.15 eV. Ways on which the charge leaves for a band weren't aimed at, and don't count. A move of under 2.5 Å counts only if the ion both loses a metal and gains one. Changing places with an O was hardly searched. A hop may only cross the void that it's in, and leaving that can take several times as much, so the lowest doesn't show how mobile it is. Its hops were aimed at places between the film's atoms. Most leave its own site vacant, though an O may move in. Those by way of a second vacancy, which may be far lower, weren't searched. A hop's barrier is r²SCAN's highest saddle over the start, with no zero-point energy or correction for images. Where it has several, those within 0.1 eV of that one were tested too, and some lower ones, as where its prefactor is large. Its rate adds the waiting time over any of them that lengthens the wait by a quarter or more in some method. An untested one may still be the slowest. A rate is along that one way, and counts no time in any minimum but the start. A hop's end may fall further. A single hop may be undone, so these aren't the activation energies of diffusion. Climbing-image nudged elastic bands (NEBs) ran towards the likeliest neighbouring minima. A saddle was sought at each hump, and any that converged was relaxed down both sides, until saddles, or NEBs with no hump, joined the two ends, or a few rounds had run. The lowest hops found are given, with each sort of end in turn. Rates are from harmonic transition-state theory with quantum modes and no thermal expansion, times Skodje and Truhlar's tunnelling factor for a parabolic barrier. A prefactor is one saddle's rate divided by exp(−barrier/kT), so it includes the zero-point energy, which the barrier leaves out. Every method's rate has r²SCAN's prefactor, in which any other mode within 15 cm⁻¹ of zero counts as 15. The modes are the whole cell's, at the lower cutoff. Structures and charges are r²SCAN's. A way that was still unjoined after a few rounds of NEBs was dropped, unless those put it under every joined hop, in which case more were run. In, Ga and Zn count as bonded to O, F or N within 2.65, 2.35 and 2.5 Å, and to Cl within 0.35 more. Two anions are bonded within 2.1 Å, or 2.3 with Cl. A metal's count of O leaves out an added O₂. Its bond to O is broken or made if it passes that length by 0.15 Å on both sides.", "film's_making": "The film is modelled by 8 cubic, periodic and stoichiometric cells of 168 atoms, with no surface and no hydrogen of their own. A learned potential cooled each from a melt, at 270 K/ps from 1,900 to 700 K, at no pressure. r²SCAN relaxed the cells to zero pressure, though a cube keeps a shear stress of about 1 GPa, and aged them: it put a vacancy (neutral, and +2) or a proton at each O, or a hydride beside each metal atom, relaxed, undid that and relaxed again, and kept any form that was over 0.04 eV lower with no O–O or metal–metal bond. A wider search can still find lower ones. A sputtered or ALD film isn't made so, and its structure may differ.", "known_errors": "At 14 sites of seven such defects in two compositions, r²SCAN's search was repeated with about twice the starts and paths. Two, of F and Cl in an O's place, found lower starts and hadn't ended. Of the others' 14 lowest barriers, eight stayed within 0.05 eV, and six fell, by 3 to 23%, so a lower hop is often missed. Converged again in cells four times as large, in r²SCAN at the lower cutoff, 13 barriers moved by 0.06 eV (root mean square; 4% of their mean), and one of them by about 20%. Another, which moves 26 atoms, didn't converge there. At the same structures, 94 r²SCAN barriers, none of them O₂'s, differed in VASP by 0.05 eV (root mean square; 4% of their mean), and the oxide ion's by 9%. Against the RPA at the same structures, 131 barriers of F, Cl, N₂ and the oxide ion differed by 8% in r²SCAN, 4% in HSE06, 5% in DD-PBE0 and 14% in HISS (root mean squares, over their mean of 1.3 eV). These defects' prefactors weren't tested, and nor was the harmonic approximation.", "lab_check": "We know of no measured barrier or rate that is surely this defect's, so these values are unchecked.", "cell": {"atoms": "In24 Ga24 Zn24 O96", "side_Å": 13.06, "film's_density_g/cm³": 5.75}, "site": "cell 1, site 118 (In2GaZn), an O that was chosen at random, apart from its cell's others", "charges": [{"charge": "+1", "start": {"it_is": "a chloride ion", "its_anions": [{"atom": "Cl", "its_metals_(and_how_many_O_each_has)": "Ga at 2.21 Å (3 O), In at 2.57 Å (5 O), In at 2.65 Å (5 O)", "Bader_charge_e": -0.59}]}, "search": "18 relaxations at neighbouring places, 25 NEBs and 12 saddles, some of which may be the same", "hops": [{"hop": "Cl moves to another place", "its_move_Å": 2.87, "its_metals": {"kept": "In", "lost": "InGa", "gained": "In2"}, "from_its_site_at_the_start_and_the_end_Å": [0.5, 3.1], "an_O_ends_within_1_Å_of_where_it_was": false, "saddles_on_the_way": 4, "film's_change": {"furthest_move": "Cl by 2.87 Å", "move_over_0.5_Å": "1 Cl, 8 O, 1 Zn, 1 In and 1 Ga", "bonds_broken": "2 In–O, 1 Ga–O and 5 Zn–O", "bonds_made": "2 In–O, 2 Ga–O and 4 Zn–O"}, "saddle": {"its_unstable_mode_moves_most": "Cl", "its_anions": [{"atom": "Cl", "its_metals_(and_how_many_O_each_has)": "In at 2.55 Å (4 O), Ga at 2.63 Å (4 O)", "Bader_charge_e": -0.68}], "atoms_within_3.5_Å_of_the_moving_Cl_xyz": "Cl 0.00 0.00 0.00; In -1.67 -0.59 1.84; Ga 1.46 0.04 2.19; O -2.77 0.06 0.19; O 2.20 -1.37 1.18; O 0.13 2.08 -2.09; Ga 1.24 0.69 -2.60; Ga -2.50 -0.80 -1.42; O 1.58 -1.10 -2.32; Zn 2.56 -1.55 -0.73; O 0.58 1.58 2.65; O 0.07 -0.99 3.06", "imaginary_wavenumber_cm⁻¹": 73}, "end": {"it_is": "a chloride ion", "its_anions": [{"atom": "Cl", "its_metals_(and_how_many_O_each_has)": "In at 2.63 Å (5 O), In at 2.75 Å (5 O), In at 2.85 Å (4 O)", "Bader_charge_e": -0.69}]}, "end_over_the_start_eV": {"r²SCAN": 1.3, "HSE06": 1.28, "DD-PBE0": 1.26, "HISS": 1.17, "HSE06, relaxed": 1.3}, "barrier_eV": {"r²SCAN": 1.74, "HSE06": 1.74, "DD-PBE0": 1.74, "HISS": 1.73, "HSE06, relaxed": 1.75}, "barrier's_range_across_methods": {"eV": 0.02, "percent_of_their_mean": 1}, "zero-point_change_eV": 0.0, "rates": {"100 °C": {"prefactor_THz": 63.0, "log10_of_the_rate_per_second": {"r²SCAN": -9.7, "HSE06": -9.7, "DD-PBE0": -9.8, "HISS": -9.6, "HSE06, relaxed": -9.8}, "range_in_decades": 0.2}, "250 °C": {"prefactor_THz": 74.0, "log10_of_the_rate_per_second": {"r²SCAN": -2.9, "HSE06": -2.9, "DD-PBE0": -2.9, "HISS": -2.8, "HSE06, relaxed": -3.0}, "range_in_decades": 0.2}, "400 °C": {"prefactor_THz": 79.0, "log10_of_the_rate_per_second": {"r²SCAN": 0.8, "HSE06": 0.9, "DD-PBE0": 0.8, "HISS": 0.9, "HSE06, relaxed": 0.8}, "range_in_decades": 0.1}}}], "barriers_of_the_other_hops_that_were_found,_in_r²SCAN_at_the_lower_cutoff_eV": [1.99, 3.14], "notes": ["r²SCAN's search also met a minimum 0.24 eV under the start, with the defect 4.7 Å away and 8 of the atoms moved by over 0.5 Å."]}], "note_on_the_runs": "A run of rough relaxations has up to four, with the time of all and the steps of the longest.", "run_times": ["rough r²SCAN relaxations of a search, in our DFT code, 5 runs (168 atoms): 483 to 2,306 s each on 4 vCPUs (AMD EPYC, Intel Xeon).", "rough r²SCAN bands, with their saddles and descents, in our DFT code, 25 runs (168 atoms): 261 to 5,183 s each on 4 vCPUs (AMD EPYC, Intel Xeon).", "r²SCAN saddle search and single point, in our DFT code (168 atoms): 332 s on 8 vCPUs (AMD EPYC).", "single points in HSE06, DD-PBE0, HISS, with the search for lower states, in our DFT code, 2 runs (168 atoms): 47 to 51 s each on one H100.", "HSE06 saddle search and single point, in our DFT code (168 atoms): 36 s on one H100.", "r²SCAN relaxation and single point, in our DFT code (168 atoms): 194 s on 8 vCPUs (AMD EPYC).", "HSE06 relaxation and single point, in our DFT code (168 atoms): 27 s on one H100.", "the whole cell's rough r²SCAN force constants, by finite differences, in our DFT code, 2 runs (168 atoms): 203 to 247 s each on one H100."]}